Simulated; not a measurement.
{"material": "amorphous Al₆₈La₁₅Si₉Y₈ oxide", "family": "silicate, aluminate and oxynitride glasses", "design": {"Al": 68, "Mg": 0, "Sr": 0, "La": 15, "Y": 8, "Sc": 0, "Ta": 0, "Ti": 0, "nitrogen": 0}, "nominal_atomic_percent": {"Al": 26.72, "La": 5.89, "Si": 3.54, "Y": 3.14, "O": 60.71}, "method": "One small cell of this glass, which a learned potential quenched from the melt. r²SCAN in the DFT code relaxed the atoms without spin, in a cell whose volume the potential had set, and HSE06 was run on the result. A gap lies between a cell's highest filled and lowest empty levels at Γ, so tail and defect states count. The formation energy is from the elements' crystals and O₂ and N₂ molecules, with no correction. The quench is many orders of magnitude faster than any real melt's, and the glass has no hydrogen or pores, so a deposited film may be denser or lighter. This composition may crystallise or unmix when it is really melted.", "check_against_measurements": "None of these values has been checked against measurements.", "atoms_in_the_cell": {"Al": 21, "La": 5, "O": 48, "Si": 3, "Y": 2}, "shows_crystalline_order": false, "formation_energy_ev_per_atom": -3.274, "r2scan_gap_ev": 4.141, "hse06_gap_ev": 5.221, "relaxation": {"converged": true, "steps": 7, "energy_change_ev": -0.077, "largest_force_left_ev_per_angstrom": 0.04}, "structure_from_the_learned_potential": {"cubic_cell_side_angstrom": 10.082, "positions_angstrom": {"Al": [[2.318, 5.282, 2.948], [7.548, 4.221, 5.489], [9.225, 1.724, 0.47], [1.252, 0.926, 2.722], [0.164, 3.912, 2.093], [7.088, 1.116, 4.45], [5.539, 0.88, 7.155], [9.12, 5.916, 7.538], [3.094, 7.778, 4.111], [3.42, 0.94, 0.602], [6.579, 0.311, 9.591], [2.707, 1.981, 7.797], [4.756, 5.051, 1.8], [3.286, 8.003, 1.184], [9.191, 8.719, 3.386], [8.446, 4.818, 9.983], [1.773, 4.666, 6.936], [6.144, 2.051, 1.568], [7.859, 5.827, 2.743], [9.57, 8.373, 6.493], [0.15, 5.984, 4.604]], "La": [[6.123, 8.444, 2.149], [3.961, 2.362, 4.366], [5.238, 3.887, 8.79], [2.944, 8.303, 8.103], [9.175, 2.1, 7.444]], "O": [[8.718, 4.705, 1.672], [7.567, 1.341, 0.838], [0.77, 4.469, 3.635], [6.775, 1.576, 8.271], [8.468, 7.451, 2.36], [1.669, 1.135, 4.499], [2.719, 9.467, 0.155], [1.394, 2.968, 7.149], [9.41, 6.112, 9.273], [3.248, 4.757, 5.987], [2.828, 1.437, 2.172], [4.861, 7.807, 0.297], [8.218, 7.426, 7.177], [9.636, 7.74, 4.824], [5.824, 4.644, 5.603], [7.824, 9.793, 3.693], [3.725, 4.184, 3.071], [1.734, 6.637, 3.964], [3.729, 8.798, 2.789], [9.986, 10.064, 6.055], [6.17, 5.997, 2.397], [7.908, 2.479, 5.267], [2.345, 8.783, 5.413], [4.81, 6.303, 7.473], [9.765, 0.539, 9.402], [6.024, 1.889, 3.267], [4.3, 2.177, 7.015], [3.862, 5.097, 0.147], [4.419, 6.958, 4.952], [5.225, 0.731, 0.716], [0.121, 2.154, 1.929], [1.966, 7.14, 0.162], [0.366, 9.51, 2.435], [0.62, 8.186, 7.856], [3.459, 6.423, 2.144], [3.199, 2.152, 9.434], [5.389, 9.53, 8.208], [9.126, 3.229, 9.615], [2.242, 0.433, 7.15], [5.632, 3.596, 1.058], [6.869, 5.365, 9.44], [0.407, 5.634, 6.354], [5.806, 0.57, 5.498], [8.264, 4.429, 7.093], [8.416, 5.315, 4.355], [1.481, 4.766, 1.226], [7.48, 8.882, 9.966], [2.01, 5.26, 8.535]], "Si": [[1.523, 0.062, 5.721], [4.606, 5.705, 5.941], [2.296, 5.532, 0.001]], "Y": [[6.377, 7.398, 8.704], [9.88, 8.457, 9.924]]}}, "structure_relaxed_by_dft": {"cubic_cell_side_angstrom": 10.082, "positions_angstrom": {"Al": [[2.331, 5.273, 2.957], [7.554, 4.237, 5.488], [9.199, 1.731, 0.474], [1.232, 0.928, 2.729], [0.167, 3.914, 2.103], [7.076, 1.129, 4.442], [5.513, 0.879, 7.15], [9.14, 5.918, 7.553], [3.106, 7.764, 4.084], [3.392, 0.94, 0.594], [6.553, 0.313, 9.584], [2.694, 1.977, 7.785], [4.764, 5.057, 1.822], [3.303, 7.985, 1.179], [9.19, 8.73, 3.4], [8.44, 4.818, 9.984], [1.786, 4.659, 6.927], [6.123, 2.042, 1.558], [7.869, 5.847, 2.746], [9.61, 8.357, 6.504], [0.162, 5.989, 4.609]], "La": [[6.119, 8.47, 2.173], [3.959, 2.348, 4.391], [5.208, 3.885, 8.796], [2.983, 8.308, 8.123], [9.153, 2.103, 7.432]], "O": [[8.72, 4.711, 1.676], [7.545, 1.329, 0.834], [0.782, 4.457, 3.643], [6.766, 1.562, 8.256], [8.477, 7.466, 2.365], [1.661, 1.127, 4.499], [2.707, 9.455, 0.152], [1.388, 2.965, 7.122], [9.419, 6.102, 9.286], [3.255, 4.755, 5.975], [2.794, 1.435, 2.159], [4.869, 7.808, 0.285], [8.251, 7.435, 7.197], [9.641, 7.741, 4.826], [5.831, 4.65, 5.592], [7.833, 9.814, 3.694], [3.737, 4.165, 3.079], [1.73, 6.633, 3.95], [3.737, 8.806, 2.769], [9.986, 10.055, 6.064], [6.184, 6.009, 2.407], [7.889, 2.491, 5.271], [2.335, 8.776, 5.383], [4.81, 6.286, 7.471], [9.746, 0.552, 9.401], [6.0, 1.888, 3.258], [4.282, 2.187, 7.002], [3.864, 5.089, 0.186], [4.422, 6.952, 4.944], [5.194, 0.736, 0.7], [0.088, 2.156, 1.937], [2.003, 7.114, 0.163], [0.36, 9.509, 2.422], [0.639, 8.2, 7.891], [3.484, 6.434, 2.201], [3.183, 2.144, 9.422], [5.336, 9.538, 8.202], [9.098, 3.223, 9.602], [2.253, 0.423, 7.138], [5.654, 3.604, 1.061], [6.877, 5.372, 9.413], [0.433, 5.663, 6.367], [5.797, 0.592, 5.494], [8.291, 4.43, 7.086], [8.431, 5.337, 4.357], [1.486, 4.757, 1.233], [7.482, 8.888, 9.952], [2.053, 5.205, 8.533]], "Si": [[1.524, 0.049, 5.716], [4.612, 5.703, 5.934], [2.301, 5.498, 0.0]], "Y": [[6.377, 7.409, 8.699], [9.886, 8.479, 9.94]]}}, "run_times": ["a learned potential's quench at 7 K/ps in LAMMPS, 4 melts to a run, 4 runs (397 to 402 atoms): 4,722 to 5,961 s each on 4 vCPUs (AMD EPYC).", "a learned potential's quench of 6 small cells in LAMMPS (79 atoms): 368 s on 4 vCPUs (AMD EPYC).", "r²SCAN relaxation, 6 runs (79 to 81 atoms): 29 to 108 s each on 16 vCPUs (AMD EPYC, Intel Xeon).", "r²SCAN single point, 6 runs (79 to 81 atoms): 6 to 14 s each on 16 vCPUs (AMD EPYC, Intel Xeon).", "HSE06 single point, 6 runs (79 to 81 atoms): 22 to 42 s each on 16 vCPUs (AMD EPYC, Intel Xeon)."]}